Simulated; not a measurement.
{"formula": "MnPd12Au5", "space_group": "C2/m", "property": "plasma frequency and Fermi velocity", "method": {"name": "r²SCAN", "program": "The DFT code and BoltzTraP2 26.3.1", "known_error": "In our tests on 28 metals, its plasma frequencies missed the measured ones by 13% in the median and were mostly too high, most of all in the magnets Fe and FeSn, at 1.7 and 2.6 times the measured."}, "notes": ["BoltzTraP2 interpolated the bands from 14529 irreducible k-points. The sums over the Fermi surface are at 300 K, without spin–orbit coupling. The plasma frequency is Drude's, unscreened. All electrons are taken to have one mean free path λ, which isn't calculated. Correlations that make electrons heavier are left out.", "These are the figures of the magnetic order that is given, and can change much with that order.", "The remaining notes are on the crystal's structure and ground state.", "r²SCAN can give a metal moments that are too large, or that the real one lacks, and can choose the wrong order."], "structure": {"cell": {"a": 14.565, "b": 8.418, "c": 4.862, "beta": 109.38}, "sites": [["Mn", "2a", 0, 0, 0], ["Pd", "4g", 0, 0.3283, 0], ["Pd", "4h", 0, 0.1644, 0.5], ["Pd", "8j", 0.164, 0.1653, 0.9966], ["Pd", "8j", 0.1671, 0.3318, 0.5015], ["Au", "2d", 0, 0.5, 0.5], ["Au", "4i", 0.1646, 0, 0.4927], ["Au", "4i", 0.333, 0, 0.998]], "relaxed_in": "r²SCAN", "starting_structure": "a guess, made by putting other elements into another crystal's structure, and relaxing or resizing it with learned potentials"}, "values": {"plasma_frequency_eV": 5.09, "rms_fermi_velocity_1e5_m_per_s": 4.18, "resistivity_times_mean_free_path_1e-16_ohm_m2": 10.9, "lowest_plasma_frequency_eV": 4.9, "highest_plasma_frequency_eV": 5.28, "resistivity_times_mean_free_path_along_best_axis_1e-16_ohm_m2": 9.83, "resistivity_times_mean_free_path_along_worst_axis_1e-16_ohm_m2": 11.7, "spin_polarisation_of_current_percent": 30}, "ground_state": {"method": "r²SCAN", "program": "dft", "energy_above_hull_meV_per_atom": 7, "magnetic_order": "ferromagnetic"}, "notes_on_the_results": {"notes": ["The plasma frequency is 5.28 eV at 10° from a, 5.07 along b and 4.90 at 10° from the normal to the ab plane, with a root mean square of 5.09.", "The resistivity times λ is 9.83 × 10⁻¹⁶ Ω m² at 8° from a, 11.4 along b and 11.7 at 8° from the normal to the ab plane, with a harmonic mean of 10.9.", "The mean plasma frequency is 4.10 eV for the majority spin and 3.01 eV for the minority spin, which add in squares. In these sums the two spins have 0.19 and 0.69 states per eV and atom, with root-mean-square velocities of 7.20 and 2.80 × 10⁵ m/s. With one relaxation time, the current's spin polarisation is 30%, in favour of the majority spin."]}, "run_times": {"this_property": ["r²SCAN single point with band energies, 102 runs (18 atoms, 768 k-points, spin-polarised): from 1.8 min to 10 min (both of those: bands at 242 k-points) on 16 vCPUs, summing to 7.4 h.", "BoltzTraP2, band interpolation and Boltzmann transport, 4 runs (18 atoms, 33 bands): from 25 s (88 irreducible k-points) to 75 s (1,586 irreducible k-points) on 4 vCPUs (Intel Xeon), summing to 2.8 min.", "BoltzTraP2, band interpolation and Boltzmann transport, 2 runs (18 atoms, 33 bands): 3.4 min (4,666 irreducible k-points) and 12 min (14,529 irreducible k-points) on 32 vCPUs (AMD EPYC).", "Together these used 126 vCPU-hours."]}}